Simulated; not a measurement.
{"series": "added Cl (1 for each (1×1) cell), on bare (100) faces of the class: metallic nitride", "what_changes": "the material, and with it the slab's cell and thickness", "about": "These values are gathered from the members' own records, and the series may have further members that aren't given here. A pair of members is compared in the methods that have both. The methods disagree on it if two put it in opposite orders, each by more than any stated margin, and it's otherwise too close to tell if one is within that margin. Signs are counted likewise. A percentage is null where the mean size is within the margin. Agreement between methods doesn't show that they're right.", "quantities": [{"quantity": "the mean energy of 1/2 Cl₂(g) → Cl(surface), in eV", "methods_and_checks": [{"for": ["bare HfN(100), at 9.8 per nm²", "bare NbN(100), at 10.3 per nm²", "bare TiN(100), at 11.2 per nm²", "bare VN(100), at 11.9 per nm²", "bare ZrN(100), at 9.5 per nm²"], "about": "r²SCAN+rVV10, on the lowest structures that a search on learned potentials and DFT's relaxations found. A mean or a change counts from the starting surface. RPBE and rev-vdW-DF2 are single points on the r²SCAN+rVV10 structures and lattice, and of those only rev-vdW-DF2 has dispersion. The cell keeps the untreated lattice, so a modified layer can be strained. Energies have no zero-point, thermal or spin–orbit terms, and none is a barrier. These values haven't been checked against measurements."}, {"for": ["bare cubic TaN(100), at 10.4 per nm²"], "about": "r²SCAN+rVV10, on the lowest structures that a search on learned potentials and DFT's relaxations found. A mean or a change counts from the starting surface. RPBE and rev-vdW-DF2 are single points on the r²SCAN+rVV10 structures and lattice, and of those only rev-vdW-DF2 has dispersion. The cell keeps the untreated lattice, so a modified layer can be strained. Energies have no zero-point, thermal or spin–orbit terms, and none is a barrier. These values haven't been checked against measurements. "}], "members": [{"member": "bare HfN(100), at 9.8 per nm²", "note": "The added atoms lie on the surface, and break none of its back bonds. Its own record lists a doubt.", "r²SCAN+rVV10": -3.25, "RPBE": -2.44, "rev-vdW-DF2": -2.87}, {"member": "bare NbN(100), at 10.3 per nm²", "note": "Back bonds broken in the cell: 5. Added atoms that lie beneath a neighbour: 0. Atoms other than H, N, O, S and halogens that lie over 1.2 Å from the starting places that they best match: 1 Nb (up to 5.4 Å; 1 lifted by over 1.5 Å, and at most 2.5). New bonds among the surface's own atoms: 1 Nb–N. Its own record lists a doubt.", "r²SCAN+rVV10": -2.29, "RPBE": -1.63, "rev-vdW-DF2": -2.05}, {"member": "bare TiN(100), at 11.2 per nm²", "note": "Back bonds broken in the cell: 5. Added atoms that lie beneath a neighbour: 0. Atoms other than H, N, O, S and halogens that lie over 1.2 Å from the starting places that they best match: 1 Ti (up to 5.3 Å; 1 lifted by over 1.5 Å, and at most 2.5). New bonds among the surface's own atoms: 1 Ti–N.", "r²SCAN+rVV10": -2.06, "RPBE": -1.38, "rev-vdW-DF2": -1.79}, {"member": "bare VN(100), at 11.9 per nm²", "note": "Back bonds broken in the cell: 13. Added atoms that lie beneath a neighbour: 1. Atoms other than H, N, O, S and halogens that lie over 1.2 Å from the starting places that they best match: 2 V (up to 5.0 Å; 2 lifted by over 1.5 Å, and at most 3.8). New bonds among the surface's own atoms: 3 V–N. Its own record lists a doubt.", "r²SCAN+rVV10": -1.69, "RPBE": -1.11, "rev-vdW-DF2": -1.38}, {"member": "bare ZrN(100), at 9.5 per nm²", "note": "The added atoms lie on the surface, and break none of its back bonds.", "r²SCAN+rVV10": -2.95, "RPBE": -2.16, "rev-vdW-DF2": -2.62}, {"member": "bare cubic TaN(100), at 10.4 per nm²", "note": "Back bonds broken in the cell: 4. Added atoms that lie beneath a neighbour: 0. Atoms other than H, N, O, S and halogens that lie over 1.2 Å from the starting places that they best match: 1 Ta (up to 3.0 Å; 1 lifted by over 1.5 Å, and at most 2.2). Its own record lists a doubt.", "r²SCAN+rVV10": -2.62, "RPBE": -1.9, "rev-vdW-DF2": -2.34}], "agreement": {"margin": 0.03, "all methods": {"on_each_member's_sign": {"agree": 6, "disagree": 0}, "on_each_pair's_order": {"agree": 15, "disagree": 0}}, "RPBE against r²SCAN+rVV10": {"on_each_member's_sign": {"agree": 6, "disagree": 0}, "on_each_pair's_order": {"agree": 15, "disagree": 0}, "mean_difference": 0.707, "mean_absolute_difference_as_percent_of_the_mean_size": 28.5, "mean_absolute_difference_in_changes_between_members_as_percent_of_their_mean_size": 14.6}, "rev-vdW-DF2 against r²SCAN+rVV10": {"on_each_member's_sign": {"agree": 6, "disagree": 0}, "on_each_pair's_order": {"agree": 15, "disagree": 0}, "mean_difference": 0.302, "mean_absolute_difference_as_percent_of_the_mean_size": 12.2, "mean_absolute_difference_in_changes_between_members_as_percent_of_their_mean_size": 8.4}}}, {"quantity": "the change of the work function, in eV", "methods_and_checks": [{"for": ["bare HfN(100), at 9.8 per nm²", "bare ZrN(100), at 9.5 per nm²"], "about": "r²SCAN+rVV10, on the lowest structures that a search on learned potentials and DFT's relaxations found. A mean or a change counts from the starting surface. RPBE and rev-vdW-DF2 are single points on the r²SCAN+rVV10 structures and lattice, and of those only rev-vdW-DF2 has dispersion. The cell keeps the untreated lattice, so a modified layer can be strained. Energies have no zero-point, thermal or spin–orbit terms, and none is a barrier. These values haven't been checked against measurements."}, {"for": ["bare NbN(100), at 10.3 per nm²", "bare TiN(100), at 11.2 per nm²", "bare VN(100), at 11.9 per nm²"], "about": "r²SCAN+rVV10, on the lowest structures that a search on learned potentials and DFT's relaxations found. A mean or a change counts from the starting surface. RPBE and rev-vdW-DF2 are single points on the r²SCAN+rVV10 structures and lattice, and of those only rev-vdW-DF2 has dispersion. The cell keeps the untreated lattice, so a modified layer can be strained. Energies have no zero-point, thermal or spin–orbit terms, and none is a barrier. These values haven't been checked against measurements. A rebuilt layer's shift of levels depends on the structure that its search ended in, which all the methods share. In 76 such layers a second search moved it by a mean 22% (0.24 eV) in r²SCAN+rVV10, and by up to 2 eV, with a change of sign. It moved 78 plain overlayers' shifts by a mean 4%, and seven of those by 0.05 to 0.5 eV."}, {"for": ["bare cubic TaN(100), at 10.4 per nm²"], "about": "r²SCAN+rVV10, on the lowest structures that a search on learned potentials and DFT's relaxations found. A mean or a change counts from the starting surface. RPBE and rev-vdW-DF2 are single points on the r²SCAN+rVV10 structures and lattice, and of those only rev-vdW-DF2 has dispersion. The cell keeps the untreated lattice, so a modified layer can be strained. Energies have no zero-point, thermal or spin–orbit terms, and none is a barrier. These values haven't been checked against measurements. A rebuilt layer's shift of levels depends on the structure that its search ended in, which all the methods share. In 76 such layers a second search moved it by a mean 22% (0.24 eV) in r²SCAN+rVV10, and by up to 2 eV, with a change of sign. It moved 78 plain overlayers' shifts by a mean 4%, and seven of those by 0.05 to 0.5 eV."}], "members": [{"member": "bare HfN(100), at 9.8 per nm²", "note": "Its own record lists a doubt.", "r²SCAN+rVV10": 3.23, "RPBE": 3.25, "rev-vdW-DF2": 2.94}, {"member": "bare NbN(100), at 10.3 per nm²", "note": "Its own record lists a doubt.", "r²SCAN+rVV10": 2.87, "RPBE": 2.81, "rev-vdW-DF2": 2.52}, {"member": "bare TiN(100), at 11.2 per nm²", "r²SCAN+rVV10": 3.33, "RPBE": 3.28, "rev-vdW-DF2": 2.99}, {"member": "bare VN(100), at 11.9 per nm²", "note": "Its own record lists a doubt.", "r²SCAN+rVV10": 2.86, "RPBE": 2.46, "rev-vdW-DF2": 2.09}, {"member": "bare ZrN(100), at 9.5 per nm²", "r²SCAN+rVV10": 3.68, "RPBE": 3.62, "rev-vdW-DF2": 3.32}, {"member": "bare cubic TaN(100), at 10.4 per nm²", "note": "Its own record lists a doubt.", "r²SCAN+rVV10": 2.07, "RPBE": 2.02, "rev-vdW-DF2": 1.75}], "agreement": {"margin": 0.03, "all methods": {"on_each_member's_sign": {"agree": 6, "disagree": 0}, "on_each_pair's_order": {"agree": 13, "disagree": 0, "too_close_to_tell": 2}}, "RPBE against r²SCAN+rVV10": {"on_each_member's_sign": {"agree": 6, "disagree": 0}, "on_each_pair's_order": {"agree": 13, "disagree": 0, "too_close_to_tell": 2}, "mean_difference": -0.1, "mean_absolute_difference_as_percent_of_the_mean_size": 3.5, "mean_absolute_difference_in_changes_between_members_as_percent_of_their_mean_size": 21.8}, "rev-vdW-DF2 against r²SCAN+rVV10": {"on_each_member's_sign": {"agree": 6, "disagree": 0}, "on_each_pair's_order": {"agree": 14, "disagree": 0, "too_close_to_tell": 1}, "mean_difference": -0.405, "mean_absolute_difference_as_percent_of_the_mean_size": 13.5, "mean_absolute_difference_in_changes_between_members_as_percent_of_their_mean_size": 25.8}}}]}